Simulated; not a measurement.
{"material": "F-43m GaSb(110) on P4₂/mnm SnO₂(110)", "family": "junctions of semiconductors and insulators", "design": {"substrate": "SnO2", "film": "GaSb", "fit": 1}, "method": "One abrupt interface between two stoichiometric slabs in vacuum, at 0 K, with the film strained to the substrate. Indices are on the axes of each space group's standard setting. Each crystal was relaxed beforehand in r²SCAN+rVV10 in VASP. The learned potential PET-MAD ranked its faces and endings, and with D3 chose the arrangement, and but for magnetic metals and some other magnets set the film's thinning and inner displacements and each slab's far face, which DFT holds as they are. r²SCAN+rVV10 in our DFT code (PAW, 480 eV, dipole correction) relaxed up to 6 Å on each side of the interface, and the same atoms of each slab alone, for up to three pairs of endings. The values are those of the pair with the highest work of separation less the cost of its two cuts, which is the potential's less what the bare slabs gain in DFT. Band edges are those of the unstrained bulk crystals in HSE06, plus any spin–orbit shift from r²SCAN in VASP, lined up by the atoms' potentials in each slab's middle, and followed to the interface along any field there.", "check_against_measurements": {"summary": "The valence offsets were compared with published measurements on 103 pairs, whatever face was measured, and the conduction offsets on 40, many of them derived from measured gaps. They were 0.91 and 0.93 eV off (root mean square). Half of the valence offsets were within 0.38 eV, but 19 missed by over 1 eV, and the worst by 3.9 eV. Sorted afterwards, those with a face that is said to be made neutral by a partly filled plane, or with a warning of a field, did no better than predicting no change, and those with a gap of over 6 eV were about 1.2 eV off. The work and the dipole are unchecked. About a fifth of the library was added after this comparison: most of its magnets, ordered alloys and semimetals, every crystal of over 24 atoms, and those with Pr, Nd or a noble gas.", "properties": {"valence offset": {"bar": "missed, with a mean error in a change of 0.92 eV, against a bar of 0.35 and 1.76 for predicting no change", "least_change_taken_as_resolved": "0.95 eV"}, "conduction offset": {"bar": "missed, with a mean error in a change of 0.70 eV, against a bar of 0.35 and 1.42 for predicting no change", "least_change_taken_as_resolved": "0.95 eV"}}}, "known_limit": "Our DFT code often warns that a k-mesh, which is shifted off Γ, lacks the crystal's symmetry. For 107 bulk crystals with that warning, the HSE06 gaps were within 0.1 eV of VASP's. Its effect on the slabs is untested.", "warnings": ["Nothing tests how far the two crystals would react in time, or whether this interface could be grown. Other faces, endings or oxygen contents can give very different values."], "caution": "Some of these results are doubtful; see the notes after them.", "substrate": {"formula": "SnO2", "space_group": "P4_2/mnm", "lattice_lengths_A": [4.752, 4.752, 3.205], "face": "(110)", "cells_in_the_ending": 1, "outer_planes_before_relaxing": "O, Sn₂O₂ at 1.3 Å, O at 2.6 Å", "on_the_relaxed_bare_face": "each element's outermost atom lies at a depth of 0.0 Å for O and 1.2 Å for Sn", "hse06_gap_eV": 2.85, "r2scan_rvv10_gap_without_spin_orbit_coupling_eV": 1.75, "spin_orbit_coupling_included": true, "bare_ionisation_energy_eV": 9.12, "bare_electron_affinity_eV": 6.27}, "film": {"formula": "GaSb", "space_group": "F-43m", "lattice_lengths_A": [6.11, 6.11, 6.11], "face": "(110)", "cells_in_the_ending": 1, "outer_planes_before_relaxing": "GaSb, GaSb at 2.2 Å", "on_the_relaxed_bare_face": "each element's outermost atom lies at a depth of 0.0 Å for Sb and 0.7 Å for Ga", "note": "The lattice lengths are the unstrained crystal's, and the bare levels the strained film's.", "hse06_gap_eV": 0.61, "r2scan_rvv10_gap_without_spin_orbit_coupling_eV": 0.49, "spin_orbit_coupling_included": true, "bare_ionisation_energy_eV": 4.7, "bare_electron_affinity_eV": 4.08}, "fit": "3 cells of GaSb(110) on 4 of SnO₂(110), with [001] along [001], in 86.1 Å² and 210 atoms; the film is strained by +4.9% and +3.7% in the plane and −2.1% along its normal", "values": {"valence_offset_eV": 3.07, "conduction_offset_eV": 0.83, "work_of_separation_J_per_m2": 1.03, "shortest_distance_across_A": 1.93, "interface_dipole_eV": -1.35, "alignment": "a broken gap (type III), with the lower conduction edge in SnO₂ and the higher valence edge in GaSb"}, "standard_errors": {"valence_offset_eV": 0.2, "conduction_offset_eV": 0.2, "interface_dipole_eV": 0.2}, "definitions": {"valence_offset_eV": "The film's valence edge less the substrate's.", "conduction_offset_eV": "The film's conduction edge less the substrate's.", "work_of_separation_J_per_m2": "The energy to part the interface into two relaxed slabs, with the film still strained.", "shortest_distance_across_A": "The shortest distance between an atom of the substrate and one of the film.", "interface_dipole_eV": "How far joining raises the film's levels against the substrate's, from where a common vacuum level puts them.", "standard_errors": "Rough allowances for tied endings, a field in a slab, charge in r²SCAN's bands or a semimetal's gap on the k-mesh. They aren't statistical, and leave out the method's own error."}, "search": ["the learned potential PET-MAD, with D3's dispersion, relaxed 32 placings, and has a work of separation of 1.09 J/m² for this one", "SnO₂ ends, before relaxing and in one cell of its face, in O, Sn₂O₂ at 1.3 Å, O at 2.6 Å", "GaSb ends, before relaxing and in one cell of its face, in GaSb, GaSb at 2.2 Å"], "other_endings": [], "bonding": "shortest distance across 1.93 Å (Ga–O, the film's atom first); contacts within 1.17 times their covalent radii and 0.7 Å of both atoms' shortest: Ga–O 2.3 per nm² at 1.93 Å, Sb–O 2.3 per nm² at 2.11 Å, Ga–Sn 1.2 per nm² at 2.68 Å, Sb–Sn 1.2 per nm² at 2.92 Å", "structure": {"cell_A": [[6.41, 0.0, 0.0], [0.0, 13.441, 0.0], [0.0, 0.0, 56.0]], "symbols": "O Sn Sn O O O O Sn Sn O O O O Sn Sn O O O O Sn Sn O O O O Sn Sn O O O O Sn Sn O O O O Sn Sn O O O O Sn Sn O O O O Sn Sn O O O O Sn Sn O O O O Sn Sn O O O O Sn Sn O O O O Sn Sn O O O O Sn Sn O O O O Sn Sn O O O O Sn Sn O O O O Sn Sn O O O O Sn Sn O O O O Sn Sn O O O O Sn Sn O O O O Sn Sn O O O O Sn Sn O O O O Sn Sn O O O O Sn Sn O O O Ga Sb Ga Sb Ga Sb Ga Sb Ga Sb Ga Sb Ga Sb Ga Sb Ga Sb Ga Sb Ga Sb Ga Sb Ga Sb Ga Sb Ga Sb Ga Sb Ga Sb Ga Sb Ga Sb Ga Sb Ga Sb Ga Sb Ga Sb Ga Sb Ga Sb Ga Sb Ga Sb Ga Sb Ga Sb Ga Sb Ga Sb Ga Sb Ga Sb", "substrate_atoms": 144, "positions_from_the_learned_potential_A": [[6.41, 6.72, 6.86], [6.41, 3.36, 8.3], [1.6, 6.72, 8.03], [1.6, 2.11, 8.03], [1.6, 4.6, 8.03], [0.0, 6.72, 9.47], [6.41, 3.36, 10.29], [6.41, 13.44, 11.52], [1.6, 3.36, 11.61], [1.6, 5.4, 11.57], [1.6, 1.31, 11.57], [0.0, 3.36, 12.87], [0.0, 0.0, 13.61], [0.0, 3.36, 14.92], [1.6, 0.0, 14.92], [1.6, 2.05, 14.92], [1.6, 4.67, 14.92], [0.0, 0.0, 16.23], [0.0, 3.36, 16.97], [0.0, 0.0, 18.28], [1.6, 3.36, 18.28], [1.6, 5.41, 18.28], [1.6, 1.31, 18.28], [0.0, 3.36, 19.59], [0.0, 0.0, 20.33], [0.01, 3.36, 21.62], [1.62, 0.0, 21.6], [1.6, 2.06, 21.66], [1.6, 4.67, 21.65], [0.03, 0.0, 22.87], [0.07, 3.43, 23.72], [0.03, 0.01, 24.83], [1.61, 3.37, 25.1], [1.62, 5.44, 25.19], [1.56, 1.31, 25.17], [6.33, 3.28, 26.36], [6.41, 0.0, 6.86], [6.41, 10.08, 8.3], [1.6, 13.44, 8.03], [1.6, 8.83, 8.03], [1.6, 11.32, 8.03], [0.0, 13.44, 9.47], [6.41, 10.08, 10.29], [6.41, 6.72, 11.52], [1.6, 10.08, 11.61], [1.6, 12.12, 11.57], [1.6, 8.03, 11.57], [0.0, 10.08, 12.87], [0.0, 6.72, 13.61], [0.0, 10.08, 14.92], [1.6, 6.72, 14.92], [1.6, 8.77, 14.92], [1.6, 11.39, 14.92], [0.0, 6.72, 16.23], [0.0, 10.08, 16.97], [0.0, 6.72, 18.28], [1.6, 10.08, 18.28], [1.6, 12.13, 18.28], [1.6, 8.03, 18.28], [0.0, 10.08, 19.59], [0.0, 6.72, 20.33], [0.01, 10.08, 21.62], [1.58, 6.72, 21.58], [1.6, 8.77, 21.65], [1.6, 11.39, 21.65], [0.02, 6.72, 22.99], [0.07, 10.02, 23.72], [6.37, 6.73, 25.06], [1.61, 10.09, 25.1], [1.56, 12.14, 25.17], [1.62, 8.01, 25.17], [6.33, 10.17, 26.36], [3.2, 6.72, 6.86], [3.2, 3.36, 8.3], [4.81, 6.72, 8.03], [4.81, 2.11, 8.03], [4.81, 4.6, 8.03], [3.21, 6.72, 9.47], [3.2, 3.36, 10.29], [3.2, 13.44, 11.52], [4.81, 3.36, 11.61], [4.81, 5.4, 11.57], [4.81, 1.31, 11.57], [3.2, 3.36, 12.87], [3.2, 0.0, 13.61], [3.2, 3.36, 14.92], [4.81, 0.0, 14.92], [4.81, 2.05, 14.92], [4.81, 4.67, 14.92], [3.2, 0.0, 16.23], [3.2, 3.36, 16.97], [3.2, 0.0, 18.28], [4.81, 3.36, 18.28], [4.81, 5.41, 18.28], [4.81, 1.31, 18.28], [3.2, 3.36, 19.59], [3.2, 0.0, 20.33], [3.2, 3.36, 21.62], [4.79, 0.0, 21.63], [4.81, 2.06, 21.71], [4.81, 4.66, 21.71], [3.19, 0.0, 23.02], [3.14, 3.33, 23.72], [3.24, 0.01, 25.12], [4.81, 3.36, 24.89], [4.73, 5.42, 24.92], [4.9, 1.32, 24.92], [3.3, 3.49, 26.35], [3.2, 0.0, 6.86], [3.2, 10.08, 8.3], [4.81, 13.44, 8.03], [4.81, 8.83, 8.03], [4.81, 11.32, 8.03], [3.21, 13.44, 9.47], [3.2, 10.08, 10.29], [3.2, 6.72, 11.52], [4.81, 10.08, 11.61], [4.81, 12.12, 11.57], [4.81, 8.03, 11.57], [3.2, 10.08, 12.87], [3.2, 6.72, 13.61], [3.2, 10.08, 14.92], [4.81, 6.72, 14.92], [4.81, 8.77, 14.92], [4.81, 11.39, 14.92], [3.2, 6.72, 16.23], [3.2, 10.08, 16.97], [3.2, 6.72, 18.28], [4.81, 10.08, 18.28], [4.81, 12.13, 18.28], [4.81, 8.03, 18.28], [3.2, 10.08, 19.59], [3.2, 6.72, 20.33], [3.2, 10.08, 21.62], [4.82, 6.72, 21.62], [4.81, 8.78, 21.71], [4.81, 11.38, 21.71], [3.17, 6.72, 22.87], [3.14, 10.12, 23.71], [3.17, 6.73, 24.83], [4.81, 10.09, 24.89], [4.9, 12.13, 24.93], [4.73, 8.03, 24.92], [3.3, 9.96, 26.35], [4.49, 13.44, 48.4], [5.76, 11.2, 49.14], [0.82, 11.2, 46.91], [2.37, 0.0, 46.83], [4.06, 8.96, 44.73], [5.63, 11.2, 44.74], [0.85, 11.19, 42.61], [2.41, 8.95, 42.61], [4.05, 8.95, 40.5], [5.61, 11.19, 40.5], [0.85, 11.19, 38.39], [2.41, 8.95, 38.39], [4.05, 8.95, 36.27], [5.61, 11.19, 36.27], [0.85, 11.19, 34.16], [2.41, 8.95, 34.16], [4.04, 8.94, 32.04], [5.61, 11.19, 32.03], [1.01, 11.22, 30.03], [2.31, 8.9, 29.98], [3.97, 9.13, 27.98], [5.66, 11.18, 28.08], [4.49, 4.48, 48.4], [5.76, 2.24, 49.14], [0.82, 2.24, 46.91], [2.37, 4.48, 46.83], [4.06, 13.44, 44.73], [5.63, 2.24, 44.74], [0.85, 2.23, 42.61], [2.41, 13.43, 42.61], [4.05, 13.43, 40.5], [5.61, 2.23, 40.5], [0.85, 2.23, 38.39], [2.41, 13.43, 38.39], [4.05, 13.43, 36.27], [5.61, 2.23, 36.27], [0.85, 2.23, 34.16], [2.41, 13.43, 34.16], [4.09, 13.44, 32.08], [5.61, 2.24, 32.03], [1.01, 2.23, 30.04], [2.54, 0.0, 29.92], [4.04, 0.01, 27.67], [5.66, 2.29, 28.09], [4.49, 8.96, 48.4], [5.76, 6.72, 49.14], [0.82, 6.72, 46.91], [2.37, 8.96, 46.83], [4.06, 4.48, 44.73], [5.63, 6.72, 44.74], [0.85, 6.71, 42.61], [2.41, 4.47, 42.61], [4.05, 4.47, 40.5], [5.61, 6.71, 40.5], [0.85, 6.71, 38.39], [2.41, 4.47, 38.39], [4.05, 4.47, 36.27], [5.61, 6.71, 36.27], [0.85, 6.71, 34.16], [2.41, 4.47, 34.16], [4.04, 4.49, 32.04], [5.58, 6.72, 32.07], [0.67, 6.72, 29.89], [2.31, 4.54, 29.99], [3.96, 4.34, 27.98], [5.4, 6.73, 27.8]], "relaxed_positions_A": [[6.41, 6.72, 6.86], [6.41, 3.36, 8.3], [1.6, 6.72, 8.03], [1.6, 2.11, 8.03], [1.6, 4.6, 8.03], [0.0, 6.72, 9.47], [6.41, 3.36, 10.29], [6.41, 13.44, 11.52], [1.6, 3.36, 11.61], [1.6, 5.4, 11.57], [1.6, 1.31, 11.57], [0.0, 3.36, 12.87], [0.0, 0.0, 13.61], [0.0, 3.36, 14.92], [1.6, 0.0, 14.92], [1.6, 2.05, 14.92], [1.6, 4.67, 14.92], [0.0, 0.0, 16.23], [0.0, 3.36, 16.97], [0.0, 0.0, 18.28], [1.6, 3.36, 18.28], [1.6, 5.41, 18.28], [1.6, 1.31, 18.28], [0.0, 3.36, 19.59], [0.0, 0.0, 20.33], [0.01, 3.36, 21.63], [1.62, 0.0, 21.62], [1.6, 2.05, 21.64], [1.6, 4.67, 21.63], [0.03, 0.0, 22.91], [0.07, 3.41, 23.71], [0.03, 0.0, 24.89], [1.61, 3.37, 25.1], [1.6, 5.42, 25.19], [1.59, 1.32, 25.17], [6.33, 3.28, 26.36], [6.41, 0.0, 6.86], [6.41, 10.08, 8.3], [1.6, 13.44, 8.03], [1.6, 8.83, 8.03], [1.6, 11.32, 8.03], [0.0, 13.44, 9.47], [6.41, 10.08, 10.29], [6.41, 6.72, 11.52], [1.6, 10.08, 11.61], [1.6, 12.12, 11.57], [1.6, 8.03, 11.57], [0.0, 10.08, 12.87], [0.0, 6.72, 13.61], [0.0, 10.08, 14.92], [1.6, 6.72, 14.92], [1.6, 8.77, 14.92], [1.6, 11.39, 14.92], [0.0, 6.72, 16.23], [0.0, 10.08, 16.97], [0.0, 6.72, 18.28], [1.6, 10.08, 18.28], [1.6, 12.13, 18.28], [1.6, 8.03, 18.28], [0.0, 10.08, 19.59], [0.0, 6.72, 20.33], [0.01, 10.08, 21.63], [1.59, 6.72, 21.6], [1.6, 8.77, 21.63], [1.6, 11.39, 21.64], [0.03, 6.72, 22.98], [0.06, 10.03, 23.71], [6.38, 6.72, 25.06], [1.61, 10.08, 25.1], [1.59, 12.13, 25.17], [1.6, 8.02, 25.19], [6.33, 10.16, 26.36], [3.2, 6.72, 6.86], [3.2, 3.36, 8.3], [4.81, 6.72, 8.03], [4.81, 2.11, 8.03], [4.81, 4.6, 8.03], [3.21, 6.72, 9.47], [3.2, 3.36, 10.29], [3.2, 13.44, 11.52], [4.81, 3.36, 11.61], [4.81, 5.4, 11.57], [4.81, 1.31, 11.57], [3.2, 3.36, 12.87], [3.2, 0.0, 13.61], [3.2, 3.36, 14.92], [4.81, 0.0, 14.92], [4.81, 2.05, 14.92], [4.81, 4.67, 14.92], [3.2, 0.0, 16.23], [3.2, 3.36, 16.97], [3.2, 0.0, 18.28], [4.81, 3.36, 18.28], [4.81, 5.41, 18.28], [4.81, 1.31, 18.28], [3.2, 3.36, 19.59], [3.2, 0.0, 20.33], [3.2, 3.36, 21.63], [4.79, 0.0, 21.65], [4.81, 2.06, 21.69], [4.81, 4.67, 21.69], [3.19, 0.0, 23.01], [3.15, 3.34, 23.71], [3.24, 0.0, 25.12], [4.81, 3.37, 24.89], [4.76, 5.41, 24.91], [4.87, 1.33, 24.92], [3.29, 3.5, 26.36], [3.2, 0.0, 6.86], [3.2, 10.08, 8.3], [4.81, 13.44, 8.03], [4.81, 8.83, 8.03], [4.81, 11.32, 8.03], [3.21, 13.44, 9.47], [3.2, 10.08, 10.29], [3.2, 6.72, 11.52], [4.81, 10.08, 11.61], [4.81, 12.12, 11.57], [4.81, 8.03, 11.57], [3.2, 10.08, 12.87], [3.2, 6.72, 13.61], [3.2, 10.08, 14.92], [4.81, 6.72, 14.92], [4.81, 8.77, 14.92], [4.81, 11.39, 14.92], [3.2, 6.72, 16.23], [3.2, 10.08, 16.97], [3.2, 6.72, 18.28], [4.81, 10.08, 18.28], [4.81, 12.13, 18.28], [4.81, 8.03, 18.28], [3.2, 10.08, 19.59], [3.2, 6.72, 20.33], [3.2, 10.08, 21.63], [4.82, 6.72, 21.64], [4.81, 8.78, 21.69], [4.81, 11.38, 21.69], [3.17, 6.72, 22.9], [3.15, 10.1, 23.71], [3.18, 6.72, 24.88], [4.81, 10.08, 24.88], [4.87, 12.11, 24.92], [4.76, 8.04, 24.91], [3.29, 9.95, 26.36], [4.47, 13.45, 48.41], [5.74, 11.21, 49.15], [0.8, 11.22, 46.92], [2.35, 0.01, 46.84], [4.04, 8.97, 44.74], [5.61, 11.21, 44.74], [0.83, 11.2, 42.62], [2.39, 8.96, 42.62], [4.03, 8.96, 40.51], [5.59, 11.2, 40.51], [0.83, 11.2, 38.39], [2.39, 8.96, 38.39], [4.03, 8.96, 36.28], [5.59, 11.2, 36.28], [0.83, 11.2, 34.17], [2.39, 8.96, 34.17], [4.02, 8.95, 32.05], [5.59, 11.2, 32.04], [0.99, 11.23, 30.05], [2.28, 8.91, 29.99], [3.94, 9.13, 27.97], [5.65, 11.18, 28.08], [4.47, 4.49, 48.41], [5.74, 2.25, 49.15], [0.8, 2.25, 46.92], [2.35, 4.49, 46.84], [4.04, 13.45, 44.74], [5.61, 2.25, 44.74], [0.83, 2.24, 42.62], [2.39, 13.44, 42.62], [4.03, 13.44, 40.51], [5.59, 2.24, 40.51], [0.83, 2.24, 38.39], [2.39, 13.44, 38.39], [4.03, 13.44, 36.28], [5.59, 2.24, 36.28], [0.83, 2.24, 34.17], [2.39, 13.44, 34.17], [4.07, 13.44, 32.08], [5.59, 2.24, 32.04], [0.99, 2.22, 30.05], [2.52, 0.0, 29.92], [4.06, 0.0, 27.67], [5.65, 2.27, 28.09], [4.47, 8.97, 48.41], [5.74, 6.73, 49.15], [0.8, 6.74, 46.92], [2.35, 8.97, 46.84], [4.04, 4.49, 44.74], [5.61, 6.73, 44.74], [0.83, 6.72, 42.62], [2.39, 4.48, 42.62], [4.03, 4.48, 40.51], [5.59, 6.72, 40.51], [0.83, 6.72, 38.39], [2.39, 4.48, 38.39], [4.03, 4.48, 36.28], [5.59, 6.72, 36.28], [0.83, 6.72, 34.17], [2.39, 4.48, 34.17], [4.02, 4.5, 32.05], [5.57, 6.72, 32.07], [0.66, 6.72, 29.89], [2.28, 4.54, 29.99], [3.94, 4.33, 27.97], [5.37, 6.72, 27.8]], "largest_force_eV_per_A": 0.062}, "notes_on_the_results": {"warnings": ["The slab of SnO₂ carries a field, by which its levels are put 0.35 eV lower at the interface than in its middle. The values are less sure for that.", "In r²SCAN's narrower gaps the two crystals' bands overlap, so charge that passes between them may make the offsets too small."]}, "run_times": ["structure search with the learned potential PET-MAD and D3 (210 atoms): 507 s on 16 vCPUs (AMD EPYC).", "r²SCAN+rVV10 potentials and edges of a bulk crystal in our DFT code, 2 runs (2 to 6 atoms): 4 to 6 s each on 16 vCPUs (AMD EPYC, Intel Xeon).", "HSE06 band edges of a bulk crystal in our DFT code, 2 runs (2 to 6 atoms): 5 to 8 s each on 16 vCPUs (AMD EPYC).", "r²SCAN+rVV10 relaxation of a slab in our DFT code, 3 runs (66 to 210 atoms): 132 to 1,125 s each on 16 vCPUs (AMD EPYC).", "r²SCAN+rVV10 single point of a slab in our DFT code, 3 runs (66 to 210 atoms): 44 to 377 s each on 16 vCPUs (AMD EPYC)."]}